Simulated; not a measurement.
{"formula": "Ti3S4", "space_group": "P6_3/m", "property": "plasma frequency and Fermi velocity", "method": {"name": "r²SCAN", "program": "The DFT code and BoltzTraP2 26.3.1", "known_error": "In our tests on 28 metals, its plasma frequencies missed the measured ones by 13% in the median and were mostly too high, most of all in the magnets Fe and FeSn, at 1.7 and 2.6 times the measured."}, "notes": ["BoltzTraP2 interpolated the bands from 1647 irreducible k-points. The sums over the Fermi surface are at 300 K, without spin–orbit coupling. The plasma frequency is Drude's, unscreened. All electrons are taken to have one mean free path λ, which isn't calculated. Correlations that make electrons heavier are left out."], "caution": "The crystal's structure or ground state is in some doubt; see the notes after the results.", "structure": {"cell": {"a": 9.475, "c": 3.412}, "sites": [["Ti", "6h", 0.4867, 0.1337, 0.25], ["S", "2c", "1/3", "2/3", 0.25], ["S", "6h", 0.3578, 0.3091, 0.25]], "relaxed_in": "r²SCAN", "starting_structure": "a guess, made by putting other elements into another crystal's structure, and relaxing or resizing it with learned potentials"}, "values": {"plasma_frequency_eV": 1.84, "rms_fermi_velocity_1e5_m_per_s": 3.02, "resistivity_times_mean_free_path_1e-16_ohm_m2": 46.2, "lowest_plasma_frequency_eV": 1.66, "highest_plasma_frequency_eV": 1.92, "resistivity_times_mean_free_path_along_best_axis_1e-16_ohm_m2": 42.5, "resistivity_times_mean_free_path_along_worst_axis_1e-16_ohm_m2": 56.1}, "ground_state": {"method": "r²SCAN", "program": "dft", "energy_above_hull_meV_per_atom": 0, "magnetic_order": "none"}, "notes_on_the_results": {"notes": ["The plasma frequency is 1.92 eV in the ab plane and 1.66 along c, with a root mean square of 1.84.", "The resistivity times λ is 42.5 × 10⁻¹⁶ Ω m² in the ab plane and 56.1 along c, with a harmonic mean of 46.2.", "The remaining notes are on the crystal's structure and ground state.", "Only estimates put some other structures of this formula higher, so one may still be lower. They rest partly on a stored DFT result in the DFT code's r²SCAN+rVV10, shifted by a fit to the scale of the DFT code's r²SCAN, and partly on a structure that a learned potential relaxed, and DFT didn't."]}, "run_times": {"this_property": ["r²SCAN single point with band energies, 10 runs (14 atoms, 300 k-points): from 9 s (bands at 40 k-points) to 28 s (bands at 823 k-points) on 16 vCPUs (AMD EPYC), summing to 2.9 min.", "BoltzTraP2, band interpolation and Boltzmann transport, 5 runs (14 atoms, 8 bands): from 3 s (40 irreducible k-points) to 24 s (1,647 irreducible k-points) on 4 vCPUs (AMD EPYC), summing to 41 s.", "Together these used 50 vCPU-minutes."]}}